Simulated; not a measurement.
{"subject": "Diffusion of Cu's own atoms along the Σ9 (221)[1-10] symmetric tilt boundary of Cu (fcc)", "series": ["Solutes and the host's own atoms diffusing along the Σ9 (221)[1-10] symmetric tilt boundary of Cu (fcc), in which the moving element changes", "Diffusion of the host's own atoms along grain boundaries of Cu (fcc), in which the boundary changes", "Diffusion of the host's own atoms along the Σ9 (221)[1-10] symmetric tilt boundary of metals, in which the host changes"], "method": "Plane-wave PAW r²SCAN, at a cutoff of 450 eV, with no spin–orbit coupling, zero-point energy, tunnelling or entropy. The periodic cell has 160 sites and one defect, 9.1 Å from its images. Its size is fixed, as are the atoms at its second boundary, 12.2 Å away. The perfect crystal's cell has 108 sites, and meshes that are about as dense. A learned potential proposed the defect's forms and the hops between them, some of several atoms at once, within about 4.5 Å of the boundary. An optimiser of ours then relaxed on r²SCAN's forces the forms that might be lowest, and the forms and saddles of the lowest routes, aiming at 0.03 eV/Å, on 5 k-points and with a Gaussian smearing of 0.25 eV. Those runs had no spin. Each relaxed hop was traced from end to end, in steps that move no atom by more than about 1 Å, so a short one may have no points but its ends and its top. No frequencies were calculated. Each energy is a single point on 31 k-points, with a search for lower electronic states, extrapolated from a smearing of 0.15 eV. There the program solves a few k-points and interpolates to the rest, and the search's trials take a coarser mesh. The other methods are such single points on r²SCAN's deciding structures, on 31 k-points, scaled to their own volume of Cu: PBEsol (360 eV, lengths × 0.9964) and RPBE (360 eV, lengths × 1.0269). Lengths, charges and moments are r²SCAN's. A route is a chain of hops that carries the defect on without end, at least partly along the named direction, and its migration barrier is its highest point over that defect's lowest form. An activation energy adds the cost of forming that defect, with the host's atoms taken from or given to the perfect crystal.", "known_errors": "In random cases without a gap, a second search, twice as hard and on another potential, changed the easiest direction's value by 0.03 eV on average (2% of the mean value), and by over 0.1 eV in 4 of 32, and the other direction's by 0.02 eV on average (1% of the mean value), and by over 0.1 eV in 3 of 32. In tests, mostly of metals' grain boundaries, a new search in a cell of about twice the area changed the easiest direction's value by 0.15 eV on average (8% of the mean value), and by over 0.1 eV in 7 of 12, and the other direction's by 0.13 eV on average (6% of the mean value), and by over 0.1 eV in 3 of 11. One ordered boundary or interface at 0 K isn't a real one, which is more disordered and has many routes.", "lab_check": "This sort missed its lab check, of activation energies in metals. Differences between guests in one metal were off by 0.41 eV, or 148% of their measured size. Differences between metals' self-diffusion were off by 0.50 eV, or 54% of their measured size. Most guests' measurements are of the triple product, which includes segregation, and were compared with the route's top over the guest in the perfect crystal. The median of three of our higher-energy boundaries stood for a polycrystal. Each was taken in its easiest direction, though a real polycrystal needs the harder ones too.", "clean_boundary": {"method": "r²SCAN", "crystal": "fcc", "sigma": 9, "disorientation_deg": 38.94, "energy_J_m2": 0.876, "excess_volume_A": 0.25, "work_of_separation_J_m2": 2.66, "roomiest_hole_radius_A": 1.96, "roomiest_hole_radius_in_the_bulk_A": 1.79, "repeat_in_coincidence_cells": 1, "found_by": "A search of 1,177 trials on interatomic potentials, ranked by the learned PET-MAD, varied the grains' slide, the boundary's number of atoms and its repeat, at the crystal's composition. r²SCAN relaxed the lowest candidates, and this is the lowest of those that ended soundly, or the simplest that ties with it."}, "in_the_perfect_crystal": [{"defect": "the Cu vacancy", "searched": {"PET-MAD": {"starts": 5, "forms": 1, "paths": 1}, "r²SCAN": {"forms": 1, "paths": 1}}, "forms": [{"form": "A", "emptiest_Cu_site_before_it_was_emptied": {"neighbours_A": {"Cu": [2.53, 2.53, 2.53, 2.53, 2.53, 2.53, 2.53, 2.53, 2.53, 2.53, 2.53, 2.53]}, "next_atom_beyond_those_A": 3.58, "Voronoi_volume_A3": 11.4}, "nearest_atom_to_that_site_now_A": 2.5, "over_the_lowest_form_eV": {"r²SCAN": 0.0}}], "formation_energy_eV": {"r²SCAN": 1.16, "PBEsol": 1.26, "RPBE": 1.01}, "main_hops": [{"hop": 1, "between_forms": ["A", "A"], "atoms_that_move_A": [["Cu", 2.47]], "Cu_at_the_top": {"neighbours_A": {"Cu": [2.34, 2.34, 2.34, 2.34, 2.71, 2.72, 2.72, 2.72]}, "next_atom_beyond_those_A": 3.31, "Voronoi_volume_A3": 14.4, "Bader_charge_e": 0.08}, "top_over_its_two_ends_eV": {"r²SCAN": [0.8, 0.8]}, "top_over_the_lowest_form_eV": {"r²SCAN": 0.8}}], "lowest_route_in_any_direction": {"hops_in_a_repeat": 1, "repeat_A": 2.53, "highest_hop": 1, "migration_barrier_eV": {"r²SCAN": 0.8, "PBEsol": 0.81, "RPBE": 0.69}}}, {"defect": "the Cu interstitial", "searched": {"PET-MAD": {"starts": 36, "forms": 2, "paths": 381}, "r²SCAN": {"forms": 1, "paths": 1, "further_tops_looked_at": 4}}, "forms": [{"form": "A", "Cu_atom_farthest_off_a_site": {"neighbours_A": {"Cu": [2.1, 2.23, 2.23, 2.23, 2.23, 2.5, 2.64, 2.64, 2.64, 2.64]}, "next_atom_beyond_those_A": 3.61, "Voronoi_volume_A3": 10.1, "from_the_nearest_Cu_site_A": 1.05, "Bader_charge_e": -0.12}, "host_atoms_well_off_their_sites": 2, "over_the_lowest_form_eV": {"r²SCAN": 0.0}}], "formation_energy_eV": {"r²SCAN": 3.5, "PBEsol": 3.62, "RPBE": 3.05}, "main_hops": [{"hop": 1, "between_forms": ["A", "A"], "atoms_that_move_A": [["Cu", 1.7], ["Cu", 1.7], ["Cu", 1.02], ["Cu", 1.01]], "Cu_at_the_top": {"neighbours_A": {"Cu": [2.13, 2.14, 2.21, 2.21, 2.32, 2.32, 2.59, 2.59]}, "next_atom_beyond_those_A": 3.11, "Voronoi_volume_A3": 10.1, "Bader_charge_e": -0.12}, "top_over_its_two_ends_eV": {"r²SCAN": [0.13, 0.13]}, "top_over_the_lowest_form_eV": {"r²SCAN": 0.13}}], "lowest_route_in_any_direction": {"hops_in_a_repeat": 2, "repeat_A": 7.15, "highest_hop": 1, "migration_barrier_eV": {"r²SCAN": 0.13, "PBEsol": 0.14, "RPBE": 0.12}}}], "at_the_boundary": [{"defect": "the Cu vacancy", "searched": {"PET-MAD": {"starts": 35, "forms": 9, "paths": 30}, "r²SCAN": {"forms": 8, "paths": 2, "further_tops_looked_at": 2}}, "forms": [{"form": "A", "emptiest_Cu_site_before_it_was_emptied": {"height_A": 0.54, "neighbours_A": {"Cu": [2.36, 2.45, 2.46, 2.46, 2.47, 2.47, 2.49, 2.49, 2.53, 2.53]}, "next_atom_beyond_those_A": 3.46, "Voronoi_volume_A3": 11.7}, "nearest_atom_to_that_site_now_A": 1.54, "host_atoms_well_off_their_sites": 1, "over_the_lowest_form_eV": {"r²SCAN": 0.0}}, {"form": "B", "emptiest_Cu_site_before_it_was_emptied": {"height_A": 1.05, "neighbours_A": {"Cu": [2.36, 2.46, 2.46, 2.5, 2.53, 2.53, 2.53, 2.53, 2.56, 2.56]}, "next_atom_beyond_those_A": 3.07, "Voronoi_volume_A3": 12.4}, "nearest_atom_to_that_site_now_A": 1.99, "over_the_lowest_form_eV": {"r²SCAN": 0.11}}, {"form": "C", "emptiest_Cu_site_before_it_was_emptied": {"height_A": 1.05, "neighbours_A": {"Cu": [2.36, 2.46, 2.46, 2.5, 2.53, 2.53, 2.53, 2.53, 2.56, 2.56]}, "next_atom_beyond_those_A": 3.07, "Voronoi_volume_A3": 12.4}, "nearest_atom_to_that_site_now_A": 1.43, "host_atoms_well_off_their_sites": 8, "over_the_lowest_form_eV": {"r²SCAN": 0.26}}, {"form": "D", "emptiest_Cu_site_before_it_was_emptied": {"height_A": 2.22, "neighbours_A": {"Cu": [2.47, 2.47, 2.5, 2.5, 2.51, 2.51, 2.53, 2.53, 2.55, 2.55, 2.55]}, "next_atom_beyond_those_A": 3.53, "Voronoi_volume_A3": 12.0}, "nearest_atom_to_that_site_now_A": 2.39, "over_the_lowest_form_eV": {"r²SCAN": 0.38}}, {"form": "E", "emptiest_Cu_site_before_it_was_emptied": {"height_A": 3.39, "neighbours_A": {"Cu": [2.5, 2.52, 2.52, 2.53, 2.53, 2.53, 2.54, 2.54, 2.55, 2.55, 2.56, 2.56]}, "next_atom_beyond_those_A": 3.53, "Voronoi_volume_A3": 11.5}, "nearest_atom_to_that_site_now_A": 2.26, "over_the_lowest_form_eV": {"r²SCAN": 0.42}}, {"form": "F", "emptiest_Cu_site_before_it_was_emptied": {"height_A": 2.86, "neighbours_A": {"Cu": [2.45, 2.49, 2.51, 2.51, 2.53, 2.53, 2.53, 2.53, 2.54, 2.54, 2.55, 2.55]}, "next_atom_beyond_those_A": 3.52, "Voronoi_volume_A3": 11.3}, "nearest_atom_to_that_site_now_A": 2.36, "over_the_lowest_form_eV": {"r²SCAN": 0.42}}, {"form": "G", "emptiest_Cu_site_before_it_was_emptied": {"height_A": 4.62, "neighbours_A": {"Cu": [2.51, 2.51, 2.51, 2.52, 2.52, 2.52, 2.52, 2.53, 2.53, 2.54, 2.54, 2.55]}, "next_atom_beyond_those_A": 3.54, "Voronoi_volume_A3": 11.4}, "nearest_atom_to_that_site_now_A": 2.47, "over_the_lowest_form_eV": {"r²SCAN": 0.45}}, {"form": "H", "emptiest_Cu_site_before_it_was_emptied": {"height_A": 3.99, "neighbours_A": {"Cu": [2.51, 2.51, 2.52, 2.52, 2.52, 2.52, 2.52, 2.52, 2.53, 2.53, 2.55, 2.56]}, "next_atom_beyond_those_A": 3.54, "Voronoi_volume_A3": 11.4}, "nearest_atom_to_that_site_now_A": 2.44, "over_the_lowest_form_eV": {"r²SCAN": 0.49}}], "formation_energy_eV": {"r²SCAN": 0.68, "PBEsol": 0.69, "RPBE": 0.56}, "main_hops": [{"hop": 1, "between_forms": ["A", "B"], "atoms_that_move_A": [["Cu", 1.15]], "Cu_at_the_top": {"height_A": 0.22, "neighbours_A": {"Cu": [2.47, 2.47, 2.47, 2.47, 2.62, 2.62, 2.82, 2.96, 2.96, 2.98, 2.99, 3.08]}, "next_atom_beyond_those_A": 3.24, "Voronoi_volume_A3": 14.8, "Bader_charge_e": 0.09}, "top_over_its_two_ends_eV": {"r²SCAN": [0.13, 0.02]}, "top_over_the_lowest_form_eV": {"r²SCAN": 0.13}}, {"hop": 2, "between_forms": ["A", "B"], "atoms_that_move_A": [["Cu", 2.21], ["Cu", 0.86]], "Cu_at_the_top": {"height_A": 0.33, "neighbours_A": {"Cu": [2.34, 2.41, 2.43, 2.48, 2.52, 2.61, 2.68, 2.83, 2.93]}, "next_atom_beyond_those_A": 2.98, "Voronoi_volume_A3": 13.7, "Bader_charge_e": 0.05}, "top_over_its_two_ends_eV": {"r²SCAN": [0.26, 0.15]}, "top_over_the_lowest_form_eV": {"r²SCAN": 0.26}}], "lowest_route_along_[1-10]": {"hops_in_a_repeat": 2, "repeat_A": {"[1-10]": 2.53, "[11-4]": 0.0}, "highest_hop": 2, "migration_barrier_eV": {"r²SCAN": 0.26, "PBEsol": 0.26, "RPBE": 0.22}}, "lowest_route_along_[11-4]": {"hops_in_a_repeat": 4, "repeat_A": {"[1-10]": 2.53, "[11-4]": 7.58}, "highest_hop": 2, "migration_barrier_eV": {"r²SCAN": 0.26, "PBEsol": 0.26, "RPBE": 0.22}}}, {"defect": "the Cu interstitial", "searched": {"PET-MAD": {"starts": 79, "forms": 4, "paths": 111}, "r²SCAN": {"forms": 3, "paths": 4, "further_tops_looked_at": 8}}, "forms": [{"form": "A", "Cu_atom_farthest_off_a_site": {"height_A": 0.46, "neighbours_A": {"Cu": [2.23, 2.24, 2.3, 2.31, 2.31, 2.34, 2.4, 2.42]}, "next_atom_beyond_those_A": 2.92, "Voronoi_volume_A3": 10.6, "from_the_nearest_Cu_site_A": 1.85, "Bader_charge_e": -0.1}, "host_atoms_well_off_their_sites": 1, "over_the_lowest_form_eV": {"r²SCAN": 0.0}}, {"form": "B", "Cu_atom_farthest_off_a_site": {"height_A": 1.29, "neighbours_A": {"Cu": [2.34, 2.37, 2.37, 2.43, 2.47, 2.48, 2.57, 2.61, 2.61, 2.91, 2.93]}, "next_atom_beyond_those_A": 3.36, "Voronoi_volume_A3": 12.0, "from_the_nearest_Cu_site_A": 1.41, "Bader_charge_e": -0.01}, "host_atoms_well_off_their_sites": 4, "over_the_lowest_form_eV": {"r²SCAN": 0.2}}, {"form": "C", "Cu_atom_farthest_off_a_site": {"height_A": 0.05, "neighbours_A": {"Cu": [2.3, 2.37, 2.4, 2.41, 2.41, 2.47, 2.61, 2.66, 2.67, 2.68]}, "next_atom_beyond_those_A": 3.08, "Voronoi_volume_A3": 11.9, "from_the_nearest_Cu_site_A": 1.3, "Bader_charge_e": 0.0}, "host_atoms_well_off_their_sites": 4, "over_the_lowest_form_eV": {"r²SCAN": 0.32}}], "formation_energy_eV": {"r²SCAN": 0.96, "PBEsol": 0.99, "RPBE": 0.85}, "main_hops": [{"hop": 1, "between_forms": ["A", "A"], "atoms_that_move_A": [["Cu", 0.42]], "Cu_at_the_top": {"height_A": 0.46, "neighbours_A": {"Cu": [2.23, 2.24, 2.3, 2.31, 2.31, 2.34, 2.4, 2.42]}, "next_atom_beyond_those_A": 2.92, "Voronoi_volume_A3": 10.6, "Bader_charge_e": -0.1}, "top": "Its higher end, as no barrier was found between the two.", "top_over_its_two_ends_eV": {"r²SCAN": [0.0, 0.0]}, "top_over_the_lowest_form_eV": {"r²SCAN": 0.0}}, {"hop": 2, "between_forms": ["A", "B"], "atoms_that_move_A": [["Cu", 1.21], ["Cu", 1.16]], "Cu_at_the_top": {"height_A": 0.39, "neighbours_A": {"Cu": [2.28, 2.33, 2.34, 2.37, 2.49, 2.54, 2.74, 2.77, 2.77]}, "next_atom_beyond_those_A": 2.92, "Voronoi_volume_A3": 12.3, "Bader_charge_e": 0.03}, "top_over_its_two_ends_eV": {"r²SCAN": [0.24, 0.04]}, "top_over_the_lowest_form_eV": {"r²SCAN": 0.24}}, {"hop": 3, "between_forms": ["A", "C"], "atoms_that_move_A": [["Cu", 1.39], ["Cu", 1.27], ["Cu", 1.13], ["Cu", 0.89]], "Cu_at_the_top": {"height_A": 0.04, "neighbours_A": {"Cu": [2.29, 2.31, 2.34, 2.38, 2.42, 2.5, 2.52]}, "next_atom_beyond_those_A": 2.77, "Voronoi_volume_A3": 12.2, "Bader_charge_e": 0.02}, "top_over_its_two_ends_eV": {"r²SCAN": [0.38, 0.06]}, "top_over_the_lowest_form_eV": {"r²SCAN": 0.38}}, {"hop": 4, "between_forms": ["A", "C"], "atoms_that_move_A": [["Cu", 1.26], ["Cu", 1.17], ["Cu", 1.06], ["Cu", 1.01]], "Cu_at_the_top": {"height_A": 0.08, "neighbours_A": {"Cu": [2.34, 2.39, 2.39, 2.4, 2.44, 2.58, 2.61, 2.68, 2.71, 2.78, 2.93]}, "next_atom_beyond_those_A": 3.03, "Voronoi_volume_A3": 12.2, "Bader_charge_e": 0.03}, "top_over_its_two_ends_eV": {"r²SCAN": [0.4, 0.08]}, "top_over_the_lowest_form_eV": {"r²SCAN": 0.4}}], "lowest_route_along_[1-10]": {"hops_in_a_repeat": 3, "repeat_A": {"[1-10]": 5.06, "[11-4]": 0.0}, "highest_hop": 2, "migration_barrier_eV": {"r²SCAN": 0.24, "PBEsol": 0.21, "RPBE": 0.2}}, "lowest_route_along_[11-4]": {"hops_in_a_repeat": 4, "repeat_A": {"[1-10]": 2.53, "[11-4]": 7.59}, "highest_hop": 4, "migration_barrier_eV": {"r²SCAN": 0.4, "PBEsol": 0.38, "RPBE": 0.34}}}], "result": {"in the perfect crystal": {"carried_in_r²SCAN_by": "the Cu vacancy", "activation_energy_eV": {"r²SCAN": 1.96, "PBEsol": 2.07, "RPBE": 1.69}}, "along [1-10]": {"carried_in_r²SCAN_by": "the Cu vacancy", "activation_energy_eV": {"r²SCAN": 0.94, "PBEsol": 0.95, "RPBE": 0.78}}, "along [11-4]": {"carried_in_r²SCAN_by": "the Cu vacancy", "activation_energy_eV": {"r²SCAN": 0.94, "PBEsol": 0.95, "RPBE": 0.78}}, "easiest_direction_less_the_perfect_crystal_eV": {"r²SCAN": -1.03, "PBEsol": -1.12, "RPBE": -0.91}, "agreement": "The methods agree on the sign. In r²SCAN, PBEsol and RPBE the activation energy is lower along the boundary. They span 0.21 eV, or 19% of the largest.", "log10_rates": {"about": "The common logarithm of (kT/h) exp(−E/kT), per second, with that activation energy as E. The prefactor is assumed, and entropies and correlation are left out, so it may be off by a few powers of ten.", "at_100_C": {"easiest direction": {"r²SCAN": 0.2, "PBEsol": 0.1, "RPBE": 2.4, "spread": 2.3}, "perfect crystal": {"r²SCAN": -13.6, "PBEsol": -15.1, "RPBE": -9.9, "spread": 5.2}}, "at_400_C": {"easiest direction": {"r²SCAN": 6.1, "PBEsol": 6.0, "RPBE": 7.3, "spread": 1.3}, "perfect crystal": {"r²SCAN": -1.5, "PBEsol": -2.4, "RPBE": 0.5, "spread": 2.9}}}}, "structures": {"of": "the Cu vacancy, at the boundary, relaxed in r²SCAN", "cell_A": [[5.0567, 7.5851, 0.0], [-5.0567, 7.5851, 0.0], [0.0, 0.0, 24.3459]], "boundary_at_z_A": 12.17, "symbols": "Cu Cu Cu Cu Cu Cu Cu Cu Cu Cu Cu Cu Cu Cu Cu Cu Cu Cu Cu Cu Cu Cu Cu Cu Cu Cu Cu Cu Cu Cu Cu Cu Cu Cu Cu Cu Cu Cu Cu Cu Cu Cu Cu Cu Cu Cu Cu Cu Cu Cu Cu Cu Cu Cu Cu Cu Cu Cu Cu Cu Cu Cu Cu Cu Cu Cu Cu Cu Cu Cu Cu Cu Cu Cu Cu Cu Cu Cu Cu Cu Cu Cu Cu Cu Cu Cu Cu Cu Cu Cu Cu Cu Cu Cu Cu Cu Cu Cu Cu Cu Cu Cu Cu Cu Cu Cu Cu Cu Cu Cu Cu Cu Cu Cu Cu Cu Cu Cu Cu Cu Cu Cu Cu Cu Cu Cu Cu Cu Cu Cu Cu Cu Cu Cu Cu Cu Cu Cu Cu Cu Cu Cu Cu Cu Cu Cu Cu Cu Cu Cu Cu Cu Cu Cu Cu Cu Cu Cu Cu", "lowest_form_A": [[-2.53, 8.45, 0.55], [-1.26, 10.5, 1.05], [-2.53, 12.67, 1.56], [-1.26, 8.88, 22.79], [-2.53, 14.29, 23.3], [-1.26, 12.24, 23.8], [0.0, 0.87, 0.55], [1.26, 2.92, 1.05], [0.0, 5.09, 1.56], [1.26, 1.3, 22.79], [0.0, 6.71, 23.3], [1.26, 4.66, 23.8], [0.0, 8.45, 0.55], [1.26, 10.5, 1.05], [0.0, 12.67, 1.56], [1.26, 8.88, 22.79], [0.0, 14.29, 23.3], [1.26, 12.24, 23.8], [2.53, 8.45, 0.55], [3.79, 10.5, 1.05], [2.53, 12.67, 1.56], [3.79, 8.88, 22.79], [2.53, 14.29, 23.3], [3.79, 12.24, 23.8], [-1.26, 14.73, 2.23], [-2.52, 9.27, 2.87], [-1.26, 11.41, 3.4], [-2.52, 13.5, 4.0], [-1.26, 8.02, 4.65], [-2.52, 10.14, 5.22], [-1.26, 12.24, 5.8], [-2.52, 14.34, 6.42], [-1.26, 8.88, 7.03], [-2.52, 10.99, 7.61], [-1.25, 13.08, 8.2], [-2.52, 15.2, 8.8], [-1.26, 9.76, 9.44], [-2.5, 11.85, 10.03], [-1.25, 13.93, 10.58], [-2.48, 8.54, 11.24], [-2.48, 14.17, 12.69], [-1.26, 11.87, 12.36], [-2.5, 10.02, 13.64], [-1.25, 7.98, 14.34], [-2.5, 13.46, 15.01], [-1.26, 11.33, 15.42], [-2.52, 9.24, 16.11], [-1.26, 14.74, 16.77], [-2.52, 12.6, 17.33], [-1.26, 10.5, 17.89], [-2.52, 8.42, 18.55], [-1.26, 13.89, 19.14], [-2.52, 11.77, 19.7], [-1.26, 9.68, 20.33], [-2.53, 7.6, 20.95], [-1.26, 13.04, 21.48], [-2.53, 10.93, 22.12], [1.27, 7.15, 2.23], [0.0, 1.69, 2.87], [1.27, 3.82, 3.4], [0.0, 5.92, 4.01], [1.27, 0.43, 4.63], [0.0, 2.56, 5.2], [1.27, 4.66, 5.8], [0.01, 6.77, 6.43], [1.27, 1.29, 7.0], [0.0, 3.41, 7.58], [1.27, 5.51, 8.2], [0.01, 7.63, 8.84], [1.28, 2.14, 9.36], [0.01, 4.27, 9.97], [1.27, 6.34, 10.6], [0.03, 0.89, 11.21], [1.29, 2.97, 11.63], [0.02, 6.66, 12.7], [1.32, 4.62, 13.26], [0.02, 2.47, 13.72], [1.25, 0.4, 14.33], [0.02, 5.88, 15.03], [1.28, 3.74, 15.55], [0.01, 1.65, 16.14], [1.27, 7.16, 16.77], [0.01, 5.03, 17.36], [1.27, 2.91, 17.93], [0.0, 0.83, 18.56], [1.27, 6.31, 19.14], [0.0, 4.19, 19.72], [1.26, 2.1, 20.35], [0.0, 0.01, 20.95], [1.27, 5.46, 21.48], [0.0, 3.35, 22.12], [1.26, 14.73, 2.23], [0.0, 9.27, 2.87], [1.26, 11.41, 3.4], [0.0, 13.5, 4.0], [1.27, 8.01, 4.64], [0.0, 10.14, 5.22], [1.27, 12.25, 5.8], [0.0, 14.34, 6.41], [1.27, 8.87, 7.0], [0.0, 10.99, 7.61], [1.27, 13.1, 8.21], [0.01, 15.2, 8.8], [1.27, 9.73, 9.36], [-0.01, 11.85, 10.03], [1.28, 13.93, 10.6], [-0.02, 8.54, 11.24], [1.27, 10.55, 11.63], [-0.03, 14.16, 12.7], [1.23, 12.21, 13.26], [-0.01, 10.02, 13.64], [1.29, 7.98, 14.33], [-0.01, 13.46, 15.01], [1.26, 11.32, 15.55], [0.01, 9.24, 16.1], [1.27, 14.74, 16.77], [-0.0, 12.6, 17.33], [1.27, 10.5, 17.93], [0.0, 8.42, 18.55], [1.26, 13.9, 19.14], [0.0, 11.77, 19.7], [1.27, 9.68, 20.35], [0.0, 7.6, 20.95], [1.26, 13.04, 21.48], [0.0, 10.93, 22.12], [3.79, 14.73, 2.23], [2.53, 9.27, 2.87], [3.79, 11.41, 3.4], [2.53, 13.5, 4.01], [3.8, 8.01, 4.63], [2.53, 10.15, 5.2], [3.8, 12.26, 5.8], [2.53, 14.35, 6.43], [3.8, 8.87, 6.99], [2.54, 10.99, 7.58], [3.8, 13.11, 8.2], [2.54, 15.21, 8.84], [3.8, 9.71, 9.35], [2.54, 11.86, 9.97], [3.81, 13.93, 10.61], [2.53, 8.47, 11.21], [3.81, 10.53, 11.63], [2.52, 14.24, 12.7], [3.8, 12.23, 13.25], [2.54, 10.06, 13.72], [3.8, 7.99, 14.34], [2.53, 13.46, 15.03], [3.8, 11.33, 15.56], [2.54, 9.23, 16.14], [3.8, 14.74, 16.77], [2.53, 12.61, 17.36], [3.8, 10.5, 17.94], [2.53, 8.41, 18.56], [3.8, 13.9, 19.14], [2.53, 11.77, 19.72], [3.79, 9.68, 20.35], [2.53, 7.59, 20.95], [3.79, 13.05, 21.48], [2.53, 10.93, 22.12]], "top_of_the_easiest_route_A": [[-2.53, 8.45, 0.55], [-1.26, 10.5, 1.05], [-2.53, 12.67, 1.56], [-1.26, 8.88, 22.79], [-2.53, 14.29, 23.3], [-1.26, 12.24, 23.8], [0.0, 0.87, 0.55], [1.26, 2.92, 1.05], [0.0, 5.09, 1.56], [1.26, 1.3, 22.79], [0.0, 6.71, 23.3], [1.26, 4.66, 23.8], [0.0, 8.45, 0.55], [1.26, 10.5, 1.05], [0.0, 12.67, 1.56], [1.26, 8.88, 22.79], [0.0, 14.29, 23.3], [1.26, 12.24, 23.8], [2.53, 8.45, 0.55], [3.79, 10.5, 1.05], [2.53, 12.67, 1.56], [3.79, 8.88, 22.79], [2.53, 14.29, 23.3], [3.79, 12.24, 23.8], [-1.25, 14.72, 2.22], [-2.51, 9.24, 2.87], [-1.24, 11.37, 3.4], [-2.5, 13.45, 4.0], [-1.23, 7.96, 4.64], [-2.48, 10.07, 5.22], [-1.22, 12.17, 5.8], [-2.47, 14.26, 6.42], [-1.21, 8.77, 7.01], [-2.44, 10.89, 7.6], [-1.19, 12.98, 8.22], [-2.46, 15.08, 8.8], [-1.15, 9.58, 9.38], [-2.4, 11.66, 10.04], [-1.19, 13.8, 10.59], [-1.51, 9.46, 11.84], [-2.54, 14.26, 12.72], [-1.35, 11.99, 12.44], [-2.59, 10.24, 13.85], [-1.3, 8.16, 14.34], [-2.56, 13.53, 15.0], [-1.29, 11.45, 15.54], [-2.57, 9.33, 16.17], [-1.29, 14.81, 16.75], [-2.55, 12.7, 17.36], [-1.29, 10.58, 17.93], [-2.55, 8.47, 18.55], [-1.28, 13.96, 19.14], [-2.54, 11.82, 19.72], [-1.28, 9.72, 20.34], [-2.54, 7.63, 20.95], [-1.27, 13.07, 21.48], [-2.53, 10.94, 22.12], [1.27, 7.13, 2.22], [0.02, 1.66, 2.87], [1.29, 3.78, 3.39], [0.03, 5.87, 3.99], [1.3, 0.37, 4.64], [0.05, 2.49, 5.2], [1.32, 4.59, 5.79], [0.06, 6.66, 6.39], [1.33, 1.19, 7.01], [0.08, 3.31, 7.56], [1.35, 5.38, 8.21], [0.07, 7.45, 8.73], [1.4, 2.04, 9.36], [0.09, 4.13, 9.97], [1.37, 6.11, 10.65], [0.25, 0.81, 11.13], [1.34, 2.87, 11.69], [-0.04, 6.82, 12.71], [1.18, 4.72, 13.18], [-0.04, 2.61, 13.78], [1.2, 0.53, 14.34], [-0.04, 5.99, 14.99], [1.22, 3.87, 15.59], [-0.04, 1.76, 16.15], [1.24, 7.24, 16.75], [-0.03, 5.12, 17.35], [1.24, 3.0, 17.95], [-0.02, 0.89, 18.54], [1.25, 6.38, 19.14], [-0.02, 4.24, 19.72], [1.25, 2.13, 20.34], [-0.01, 0.04, 20.95], [1.26, 5.49, 21.48], [-0.0, 3.36, 22.12], [1.27, 14.72, 2.23], [0.02, 9.24, 2.87], [1.29, 11.37, 3.4], [0.03, 13.45, 4.0], [1.3, 7.96, 4.62], [0.04, 10.08, 5.21], [1.31, 12.18, 5.8], [0.05, 14.26, 6.42], [1.33, 8.78, 6.97], [0.07, 10.9, 7.59], [1.33, 12.97, 8.23], [0.08, 15.08, 8.8], [1.39, 9.64, 9.29], [0.04, 11.68, 10.06], [1.3, 13.73, 10.64], [0.3, 8.27, 10.94], [1.28, 10.35, 11.66], [-0.09, 14.29, 12.71], [1.24, 12.34, 13.04], [-0.04, 10.23, 13.73], [1.25, 8.11, 14.35], [-0.05, 13.52, 14.97], [1.24, 11.46, 15.5], [-0.02, 9.35, 16.14], [1.23, 14.81, 16.73], [-0.02, 12.69, 17.34], [1.24, 10.59, 17.92], [-0.02, 8.48, 18.54], [1.25, 13.95, 19.13], [-0.02, 11.82, 19.71], [1.25, 9.72, 20.34], [-0.01, 7.63, 20.95], [1.26, 13.07, 21.47], [-0.0, 10.94, 22.12], [3.8, 14.72, 2.23], [2.55, 9.24, 2.86], [3.82, 11.37, 3.39], [2.56, 13.46, 4.01], [3.83, 7.95, 4.63], [2.57, 10.08, 5.2], [3.84, 12.18, 5.78], [2.58, 14.26, 6.44], [3.85, 8.78, 6.99], [2.61, 10.91, 7.56], [3.86, 12.98, 8.21], [2.59, 15.08, 8.88], [3.92, 9.62, 9.33], [2.6, 11.72, 10.01], [3.86, 13.79, 10.63], [2.75, 8.38, 11.12], [3.89, 10.43, 11.66], [2.48, 14.68, 12.51], [3.7, 12.39, 13.05], [2.52, 10.2, 13.74], [3.75, 8.09, 14.35], [2.48, 13.61, 14.88], [3.76, 11.48, 15.52], [2.5, 9.35, 16.14], [3.76, 14.82, 16.74], [2.5, 12.71, 17.3], [3.77, 10.59, 17.92], [2.51, 8.48, 18.54], [3.77, 13.96, 19.13], [2.51, 11.83, 19.7], [3.78, 9.72, 20.34], [2.52, 7.63, 20.95], [3.78, 13.07, 21.48], [2.52, 10.95, 22.11]]}, "run_times": ["search for forms and paths on the learned potential PET-MAD, 2 runs (159 to 161 atoms): 492 to 1,498 s each on 16 vCPUs (AMD EPYC).", "r²SCAN relaxations of forms, paths and saddles in the DFT code, 16 runs (159 to 161 atoms): 131 to 1,278 s each on 16 vCPUs (AMD EPYC, AMD EPYC 9755, Intel Xeon, Intel Xeon 6975P-C).", "search for forms and paths on the learned potential PET-MAD, 12 runs (107 to 161 atoms): 2 to 1,938 s each on 8 vCPUs (AMD EPYC, Intel Xeon).", "r²SCAN single point, with a search for lower electronic states, in the DFT code, 18 runs (108 to 161 atoms): 371 to 2,437 s each on 16 vCPUs (AMD EPYC, AMD EPYC 9755, Intel Xeon, Intel Xeon 6975P-C, Intel Xeon Platinum 8488C).", "PBEsol stresses of the perfect crystal, for its lattice, in the DFT code (1 atoms): 4 s on 16 vCPUs (AMD EPYC).", "PBEsol single point, with a search for lower electronic states, in the DFT code, 7 runs (159 to 161 atoms): 362 to 1,715 s each on 16 vCPUs (AMD EPYC, Intel Xeon).", "RPBE stresses of the perfect crystal, for its lattice, in the DFT code (1 atoms): 5 s on 16 vCPUs (AMD EPYC).", "RPBE single point, with a search for lower electronic states, in the DFT code, 7 runs (159 to 161 atoms): 468 to 1,678 s each on 16 vCPUs (AMD EPYC, Intel Xeon).", "r²SCAN relaxations of forms, paths and saddles in the DFT code, 5 runs (107 to 109 atoms): 63 to 643 s each on 8 vCPUs (AMD EPYC).", "r²SCAN single point, with a search for lower electronic states, in the DFT code, 3 runs (107 to 109 atoms): 30 to 32 s each on one H200.", "PBEsol single point, with a search for lower electronic states, in the DFT code, 5 runs (107 to 109 atoms): 311 to 353 s each on 8 vCPUs (AMD EPYC).", "RPBE single point, with a search for lower electronic states, in the DFT code, 5 runs (107 to 109 atoms): 325 to 378 s each on 8 vCPUs (AMD EPYC).", "r²SCAN single point, with a search for lower electronic states, in the DFT code (109 atoms): 38 s on one H100."]}